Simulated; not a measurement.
{"title": "Ordered monolayers of R–COOH (R = 1H,1H,2H,2H-perfluorohexyl) on bare Ta(110)", "method": "Plane-wave PAW DFT in VASP 6.6.1, at 0 K with no vibrations. rev-vdW-DF2 relaxed the structures, and r²SCAN+rVV10, optB88-vdW and BEEF-vdW are single points on those. The three vdW-DFs use VASP's recommended PAW datasets at 500 eV, and r²SCAN+rVV10 harder ones at 600 eV. The single points have real-space projectors, a dipole correction and on a metal a finer mesh of k-points than the relaxations. Smearing is Gaussian, of 0.15 eV on a metal and otherwise 0.03, and energies are extrapolated to none. At each density, rigid molecules with extended chains were packed from random starts, the learned potential PET-MAD-S with D3 relaxed and varied the best of those, and DFT relaxed the lowest few. The free molecule is the lowest of up to four conformers, with its chain extended. A second search on the potential began from the lowest arrangements of the heads and their protons that it had found with ethyl tails.", "known_errors": "This kind of calculation missed our marks against measured monolayers, each of which was compared at its measured density, or else at the one with the lowest energy per molecule. For 33 layers the change of work function was off by 0.5 to 0.6 eV (69 to 87%, by the functional), mostly too negative, which is about as poor as guessing one value. Only 8 of those were measured from a clean face, and there rev-vdW-DF2 was off by 0.4 eV (56%). The tilts of 22 were off by 23° (109%), mostly too large. The thicknesses of 13 were off by 18%, and the densities of 18 by 19%, both mostly too small. The energies are unchecked. A second, harder search of 55 random layers found a packing over 0.1 eV lower for 3 of them, by up to 0.3 eV (16%). It moved their changes of work function, which depend strongly on the packing, by about 0.14 eV (12%) on average, and by up to 1.6 eV. Finer k-points moved 16 layers' energies by at most 0.02 eV (0.3% on average). The layer is a perfect crystal with at most three molecules in its cell, on a flat face. So small a cell can space the heads unevenly, which overstates a layer's crowding. A real layer has disordered chains, domains and pinholes, and may rebuild the face, as thiolates do on Cu, Ag and Au by binding adatoms. The search started from the stated form of the head, with acidic protons free to move, so another form may be lower. No barrier to forming the layer, or to its falling apart, was calculated. The energies leave out the entropy that a gas loses on binding, and any solvent, so they don't by themselves say which density forms. ", "face": {"name": "bare Ta(110)", "made": "The slab was cut from the bulk crystal, with 4 atomic layers. The lowest 2 are held at the bulk's places. It keeps the lattice constants of r²SCAN+rVV10, and was relaxed again in each layer's own cell."}, "molecule": {"formula": "C₇H₅F₉O₂", "smiles": "OC(=O)CCC(F)(F)C(F)(F)C(F)(F)C(F)(F)F", "R": "1H,1H,2H,2H-perfluorohexyl"}, "equation": "R–COOH → RCOO* + ½ H₂", "notation": "* marks what is on the face, and a negative energy is downhill from the clean face and the gas. A tilt is from the face's normal, and the thickness runs from the clean face's highest atom to each molecule's highest, both other than H, and is averaged over the cell's molecules. The change of work function is that of the vacuum level over the face, against that under the slab.", "layers": [{"molecules_per_nm²": 3.72, "area_per_molecule_Å²": 26.8, "molecules_in_the_cell": 2, "k_points": "4×8", "energy_of_the_equation_per_molecule_eV": {"rev-vdW-DF2": -3.87, "r²SCAN+rVV10": -4.34, "optB88-vdW": -4.14, "BEEF-vdW": -3.5}, "energy_per_area_in_rev-vdW-DF2_eV_per_nm²": -14.4, "change_of_work_function_eV": {"rev-vdW-DF2": 0.62, "r²SCAN+rVV10": 0.48, "optB88-vdW": 0.69, "BEEF-vdW": 0.74}, "work_function_of_the_clean_slab_eV": {"rev-vdW-DF2": 4.99, "r²SCAN+rVV10": 5.01, "optB88-vdW": 4.99, "BEEF-vdW": 5.01}, "tilt_of_each_tail_degrees": [23, 19], "thickness_Å": 10.3, "gauche_bonds_within_the_cell's_tails": 0, "each_molecule's_bonds_to_the_face_Å": ["O–Ta 2.11, O–Ta 2.13, O–Ta 2.14, O–Ta 2.19, C–Ta 2.33, C–Ta 2.47, C–Ta 2.92", "O–Ta 2.11, O–Ta 2.16, O–Ta 2.22, O–Ta 2.24, O–Ta 2.29, C–Ta 2.30, C–Ta 2.42, C–Ta 2.72"], "packings_relaxed_with_the_potential": 240, "DFT's_other_packings_above_it_eV_per_molecule": [0.06, 0.21], "notes_on_the_results": {"doubts": ["A carboxylate has bent over, and binds through its carbon too, with two single C–O bonds. Its dipole is unlike the upright form's."]}}, {"molecules_per_nm²": 3.26, "area_per_molecule_Å²": 30.7, "molecules_in_the_cell": 1, "k_points": "7×8", "energy_of_the_equation_per_molecule_eV": {"rev-vdW-DF2": -4.09, "r²SCAN+rVV10": -4.58, "optB88-vdW": -4.39, "BEEF-vdW": -3.69}, "energy_per_area_in_rev-vdW-DF2_eV_per_nm²": -13.3, "change_of_work_function_eV": {"rev-vdW-DF2": 0.38, "r²SCAN+rVV10": 0.23, "optB88-vdW": 0.44, "BEEF-vdW": 0.47}, "work_function_of_the_clean_slab_eV": {"rev-vdW-DF2": 4.99, "r²SCAN+rVV10": 5.0, "optB88-vdW": 4.97, "BEEF-vdW": 5.0}, "tilt_of_each_tail_degrees": [42], "thickness_Å": 9.0, "gauche_bonds_within_the_cell's_tails": 0, "each_molecule's_bonds_to_the_face_Å": ["O–Ta 2.09, O–Ta 2.13, O–Ta 2.15, O–Ta 2.16, C–Ta 2.33, C–Ta 2.48, C–Ta 2.98"], "packings_relaxed_with_the_potential": 236, "DFT's_other_packings_above_it_eV_per_molecule": [0.02, 0.02, 0.06], "notes_on_the_results": {"doubts": ["A carboxylate has bent over, and binds through its carbon too, with two single C–O bonds. Its dipole is unlike the upright form's."]}}, {"molecules_per_nm²": 2.61, "area_per_molecule_Å²": 38.4, "molecules_in_the_cell": 1, "k_points": "6×8", "energy_of_the_equation_per_molecule_eV": {"rev-vdW-DF2": -3.85, "r²SCAN+rVV10": -4.35, "optB88-vdW": -4.1, "BEEF-vdW": -3.33}, "energy_per_area_in_rev-vdW-DF2_eV_per_nm²": -10.0, "change_of_work_function_eV": {"rev-vdW-DF2": -0.5, "r²SCAN+rVV10": -0.65, "optB88-vdW": -0.45, "BEEF-vdW": -0.42}, "work_function_of_the_clean_slab_eV": {"rev-vdW-DF2": 5.02, "r²SCAN+rVV10": 5.02, "optB88-vdW": 4.99, "BEEF-vdW": 5.01}, "tilt_of_each_tail_degrees": [59], "thickness_Å": 7.8, "gauche_bonds_within_the_cell's_tails": 0, "each_molecule's_bonds_to_the_face_Å": ["O–Ta 2.13, O–Ta 2.13, O–Ta 2.26, O–Ta 2.27, O–Ta 2.28, C–Ta 2.31, C–Ta 2.44, C–Ta 2.73"], "packings_relaxed_with_the_potential": 225, "DFT's_other_packings_above_it_eV_per_molecule": [0.05, 0.08], "notes_on_the_results": {"doubts": ["A carboxylate has bent over, and binds through its carbon too, with two single C–O bonds. Its dipole is unlike the upright form's."]}}], "between_the_densities": {"molecules_per_nm²_with_the_lowest_energy_per_molecule": {"rev-vdW-DF2": 3.26, "r²SCAN+rVV10": 3.26, "optB88-vdW": 3.26, "BEEF-vdW": 3.26}, "one_density_is_within_0.05_eV_of_the_lowest_in_every_method": true, "energy_of_each_added_molecule_eV": {"from 2.61 to 3.26 per nm²": {"rev-vdW-DF2": -5.0, "r²SCAN+rVV10": -5.5, "optB88-vdW": -5.5, "BEEF-vdW": -5.1}, "from 3.26 to 3.72 per nm²": {"rev-vdW-DF2": -2.4, "r²SCAN+rVV10": -2.7, "optB88-vdW": -2.4, "BEEF-vdW": -2.1}}, "note": "An added molecule's energy is a small difference between two layers, which magnifies their errors several times."}, "structure_of_one_layer": {"molecules_per_nm²": 3.26, "cell_Å": [[-5.705, 0.0, 0.0], [-0.951, -5.379, 0.0], [0.0, 0.0, 36.0]], "atoms_Å": ["Ta -3.80 -1.34 1.00 held", "Ta -2.85 0.00 3.33 held", "Ta -2.85 -4.04 5.70", "Ta -1.71 -2.61 7.92", "Ta -0.95 -1.34 1.00 held", "Ta 0.00 0.00 3.33 held", "Ta -5.71 -4.03 5.71", "Ta -4.58 -2.58 8.01", "Ta -2.85 -4.03 1.00 held", "Ta -1.90 -2.69 3.33 held", "Ta -0.94 -1.33 5.60", "Ta -0.21 -0.06 8.04", "Ta -5.70 -4.03 1.00 held", "Ta -4.75 -2.69 3.33 held", "Ta -3.80 -1.36 5.60", "Ta -3.00 -0.11 7.96", "O -3.93 -3.94 9.46", "C -2.75 -4.69 9.78", "O -1.57 -3.95 9.56", "C -2.86 -5.25 11.18", "C -1.60 -5.98 11.64", "C -1.85 -6.67 12.96", "F -2.76 -7.71 12.80", "F -2.41 -5.78 13.86", "C -0.58 -7.28 13.61", "F 0.35 -6.29 13.74", "F -0.08 -8.22 12.73", "C -0.77 -7.98 15.00", "F -1.35 -9.20 14.79", "F -1.58 -7.24 15.81", "C 0.56 -8.22 15.79", "F 0.29 -9.02 16.86", "F 1.07 -7.06 16.24", "F 1.47 -8.84 15.01", "H -3.07 -4.41 11.87", "H -3.73 -5.93 11.21", "H -0.77 -5.28 11.76", "H -1.30 -6.75 10.90"]}, "run_times": ["rev-vdW-DF2 relaxation of a molecule in VASP, with the learned potential PET-MAD-S choosing the steps, 2 runs (23 atoms): 776 to 960 s each on 32 vCPUs (AMD EPYC).", "single points of a molecule in VASP, in rev-vdW-DF2, optB88-vdW, BEEF-vdW (23 atoms): 309 s on 32 vCPUs (AMD EPYC).", "single points of a molecule in VASP, in r²SCAN+rVV10 (23 atoms): 320 s on 32 vCPUs (AMD EPYC).", "rev-vdW-DF2 relaxation of a molecule in VASP, with the learned potential PET-MAD-S choosing the steps (2 atoms): 160 s on 8 vCPUs (AMD EPYC).", "single points of a molecule in VASP, in rev-vdW-DF2, optB88-vdW, BEEF-vdW (2 atoms): 206 s on 8 vCPUs (AMD EPYC).", "single points of a molecule in VASP, in r²SCAN+rVV10 (2 atoms): 183 s on 8 vCPUs (AMD EPYC).", "search over packings with the learned potential PET-MAD-S and D3, 6 runs (48 to 72 atoms): 180 to 524 s each on 32 vCPUs (AMD EPYC, Intel Xeon).", "rev-vdW-DF2 relaxation in VASP, with the learned potential PET-MAD-S choosing the steps, 3 runs (72 atoms): 2,899 to 4,640 s each on 32 vCPUs (AMD EPYC, Intel Xeon).", "rev-vdW-DF2 relaxation in VASP, with the learned potential PET-MAD-S choosing the steps, 14 runs (16 to 42 atoms): 721 to 2,403 s each on 16 vCPUs (AMD EPYC, Intel Xeon).", "single points in VASP, in rev-vdW-DF2, optB88-vdW, BEEF-vdW (72 atoms): 4,009 s on 32 vCPUs (Intel Xeon).", "single points in VASP, in r²SCAN+rVV10, 6 runs (16 to 72 atoms): 2,940 to 6,831 s each on 32 vCPUs (AMD EPYC, Intel Xeon).", "single points in VASP, in rev-vdW-DF2, with spin (72 atoms): 1,428 s on 32 vCPUs (AMD EPYC).", "single points in VASP, in rev-vdW-DF2, optB88-vdW, BEEF-vdW, 7 runs (16 to 42 atoms): 1,730 to 7,664 s each on 16 vCPUs (AMD EPYC).", "search over packings with the learned potential PET-MAD-S and D3, 12 runs (26 to 42 atoms): 110 to 483 s each on 16 vCPUs (AMD EPYC, Intel Xeon).", "single points in VASP, in rev-vdW-DF2, with spin, 2 runs (38 to 42 atoms): 863 to 872 s each on 16 vCPUs (AMD EPYC)."]}